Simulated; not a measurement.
{"formula": "CsCm2Ti2NbO10", "space_group": "Cm", "property": "effective masses", "method": {"name": "r²SCAN without spin–orbit coupling or phonons, as the bare bands' conductivity masses, averaged over each edge's carriers at 300 K", "program": "The DFT code and BoltzTraP2 26.3.1"}, "notes": ["A carrier's mass is the harmonic mean over directions.", "The distance to the next band is the least at one k-point, among the states within 0.1 eV of the edge.", "The moments are held in their order, which a real crystal may have lost at 300 K. Another order, even of nearly the same energy, can halve or double a heavy mass.", "Values are capped at 50 mₑ. A heavier mass is only rough, and the interpolation's noise can make it far too light.", "In reality an actinide's 5f bands are much changed by spin–orbit coupling and by correlation, which are left out, so the figures for any edge that is made of them are only a rough guide.", "The remaining notes are on the crystal's structure and ground state.", "Nearly all the compounds of Cm from which the hull is built are copies of like elements' compounds, so a missing competing phase is likelier than usual.", "The gap in r²SCAN is typically 20 to 30% too narrow, by our tests.", "With spin–orbit coupling a gap in r²SCAN is usually too narrow, so it needn't be nearer the real one than the gap without.", "r²SCAN can choose the wrong magnetic order, or give one to a crystal that really has none."], "caution": "Some of these results are doubtful; see the notes after them.", "structure": {"cell": {"a": 5.456, "b": 5.423, "c": 15.435, "beta": 90.33}, "sites": [["Cs", "2a", 0, 0, 0], ["Cm", "2a", 0.0171, 0, 0.3362], ["Cm", "2a", 0.0297, 0, 0.6183], ["Ti", "2a", 0.5008, 0, 0.4889], ["Ti", "2a", 0.5042, 0, 0.2077], ["Nb", "2a", 0.4967, 0, 0.7696], ["O", "2a", 0.4723, 0, 0.6188], ["O", "2a", 0.4845, 0, 0.3691], ["O", "2a", 0.5014, 0, 0.0989], ["O", "2a", 0.4964, 0, 0.8837], ["O", "4b", 0.2272, 0.2427, 0.4995], ["O", "4b", 0.2367, 0.2467, 0.7377], ["O", "4b", 0.2541, 0.2515, 0.2439]], "relaxed_in": "r²SCAN", "starting_structure": "a guess, made by putting other elements into another crystal's structure, with its cell estimated from like compounds, by learned potentials and a fit to DFT's volumes"}, "values": {"electron_mass_mₑ": 0.65, "electron_masses_by_direction_mₑ": {"along b": 0.43, "along a": 0.44, "along c": "over 50"}, "electron_density_of_states_mass_mₑ": 1.1, "effective_density_of_conduction_states_at_300_K_per_cm3": 3e+19, "distance_to_the_next_conduction_band_of_its_spin_eV": 0.62, "hole_mass_mₑ": 4.0, "hole_masses_by_direction_mₑ": {"along b": 2.7, "along a": 2.7, "along c": "over 50"}, "hole_density_of_states_mass_mₑ": 6.2, "effective_density_of_valence_states_at_300_K_per_cm3": 3.9e+20, "distance_to_the_next_valence_band_of_its_spin_eV": 0.0}, "ground_state": {"method": "r²SCAN", "program": "dft", "energy_above_hull_meV_per_atom": 47, "magnetic_order": "antiferromagnetic"}, "notes_on_the_results": {"notes": ["Electrons: 0.43 mₑ along b, 0.44 along a and over 100000 along c, with a harmonic mean of 0.65. Their density-of-states mass, with all bands and valleys, is 1.12 mₑ. At the edge's own wavevector, the next band of its spin lies 0.68 eV higher. Among the states within 0.1 eV of the edge, that vertical distance falls to about 0.62 eV.", "Holes: 2.68 mₑ along b, 2.69 along a and 650 along c, with a harmonic mean of 4.02. Their density-of-states mass, with all bands and valleys, is 6.19 mₑ. Two bands of one spin meet at the edge, to within 5 meV.", "The magnetic cell is twice as large as the crystal's primitive cell. That folds the bands, so the next band can be the same one, brought from another wavevector.", "The remaining notes are on the crystal's structure and ground state.", "The ground state's band edges weren't searched for again with spin–orbit coupling, so its gap with that may be too wide."], "on_the_method": {"known_error": "We have no test on magnets or on bands as narrow as its holes', whose masses depend strongly on the functional, and whose real carriers often hop as small polarons."}}, "run_times": {"this_property": ["r²SCAN single point with band energies, 9 runs (32 atoms, 100 k-points, spin-polarised): from 1.9 min (bands at 36 k-points) to 8.6 min (bands at 173 k-points) on 16 vCPUs, summing to 52 min.", "BoltzTraP2, band interpolation and Boltzmann transport (32 atoms, 14 bands, 592 irreducible k-points): 17 s on 4 vCPUs (Intel Xeon).", "Together these used 14 vCPU-hours."]}}